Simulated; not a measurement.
{"property": "local vibrational modes of a defect", "host": "wurtzite AlN", "formula": "AlN", "defect": "B on a site of Al paired with an interstitial H", "symbol": "B_Al–H_i", "charge": "-1", "space_group_of_the_host": "P6_3mc", "series": ["Local modes of an interstitial H paired with another defect, in wurtzite AlN", "Local modes of B_Al–H_i in wurtzite AlN, by charge", "Local modes of B_Al–H_i(-1) across hosts"], "method": "Every value is calculated by DFT, and not measured, in the plane-wave PAW program VASP 6.6.1, and is in the meta-GGA r²SCAN unless it's under another method's name. The cell has 72 sites, on the lattice of r²SCAN in our DFT code, with one mean-value k-point, a cutoff of 500 eV and the PAW files Al, B_GW, H_GW and N_GW_new. Its charge has a uniform background, and its forces no correction for that. Each run began with a rough one in PBEsol, from neutral atoms, whose mismatch in charge can set off a BRMIX warning there. The form and spin that it starts from were the lowest at this charge in HSE06, in a search of many sites, shapes and spins in our DFT code, on an earlier build, in which this charge is stable for some Fermi levels. That leaves out states whose carrier spreads into the host's bands. Such a search misses a lower form in about 4% of cases. r²SCAN relaxed that start, and moved each light atom (H#2 and B#1) by ±0.02 Å along three axes. The other force constants began as the perfect supercell's in r²SCAN, with guessed springs for new bonds. Those that a local mode needs were then calculated, by further moves along it, until at least 95% of it lay along calculated moves. That analysis is by our own code. To compare methods, the screened hybrid HSE06 and the GGAs PBEsol and RPBE were each set to relax the defect in that cell, and to move it there along the highest of those modes, up to three (only the highest of a degenerate set), allowing for a small change in their shape. All keep that one lattice. Each method's own would change its values. A stretch's anharmonic levels solve Schrödinger's equation on r²SCAN's curve along that mode alone. That leaves out its coupling to bends, rotation and the neighbours' own motion, which matters most for H between two atoms or in a strong hydrogen bond. There is no dispersion term, spin–orbit coupling, temperature or zero-point expansion of the lattice.", "lab_check": "For modes of H, r²SCAN passed a check against 43 measured lines, mostly stretches, in Si, Ge, III–V and II–VI compounds and oxides. Taking the anharmonic fundamental where one is given, it was 3.3% off on average and 12% at worst, and its changes between defects in one host were 15% off, with the right sign in all 61 that were over 3%. Ten of those stretches have only a harmonic value, which was 5% too high on average. With the same anharmonic shifts, HSE06 was about 4% off (mostly too high), PBEsol 6% (mostly too low) and RPBE 3%. For modes of heavier atoms, r²SCAN passed a check against 45 measured lines in semiconductors, with none in an oxide. It found no mode for one. Its harmonic values of the rest were 2.0% off on average and 9% at worst, and its changes between defects in one host were 8% off, with the right sign in 269 of the 270 that were over 3%. HSE06 was about 2% off, and PBEsol and RPBE 3 to 4% too low. Over both H and heavier atoms, 45 isotope shifts were 4.6% off. Most of the measured lines were read in abstracts, reviews and tables, and no mode in a gap of the host's bands was among them.", "known_error": "In 95 defects in oxides, nitrides and other crystals with wide gaps, a cell of about twice this size changed local modes by 0.5% on average and 2.6% at most, but for one that relaxed otherwise. A 2×2×2 k-mesh changed those of about 120 defects by 0.2% on average and 3% at most. Harder PAW files at 950 eV changed 115 defects' modes by 0.5% on average and 7% at most. Moving every atom changed three defects' by at most 0.2%. A mode near a band's edge can count as local in one cell and not in another, and one can be missed if it's weakly localised, above all in a gap, or if it lies mostly on a displaced neighbour. Under 1,000 cm⁻¹ HSE06's values, which come from its forces, are now and then rough. ", "definitions": "A local mode here lies outside the perfect crystal's phonon bands (over 1% above their top, or in a gap and 2.5% clear of them), and has at least 30% of its kinetic energy on the light atoms and their neighbours. The defect's other atoms may have modes of their own, which are given apart, and only where they were calculated and lie over 2% above the bands. The point group is that of the atoms within about 3 Å of the defect, to 0.05 Å. Modes that it makes degenerate are given as one, at their mean, since the cell's shape and its k-points can split them, and can lower the point group too. Wavenumbers are harmonic unless they're called anharmonic, and are for each element's commonest isotope. Whether a mode shows in infrared absorption or Raman scattering isn't calculated. A light atom's force constants and own wavenumbers are with every other atom held, along its three principal axes, and aren't lines of a spectrum. Its quartiles are those of the wavenumbers among which its kinetic energy along that axis is shared once all atoms move. Inside the host's bands these are rough, since they rest mostly on the perfect crystal's force constants, and are no sharp lines. A small v is a vacancy.", "structure_in_r²SCAN": {"shape": "One B lies 0.77 Å from a 4-fold site of Al, with 1 H at 1.22 Å and 3 N at 1.64 Å. One H lies between the sites, with 1 B at 1.22 Å, 2 Al at 1.83 to 1.84 Å and 5 N at 2.08 to 2.19 Å. Those two atoms are 1.22 Å apart.", "point_group": "Cs", "atoms_Å": {"B#1": "0.000 0.000 0.000", "H#2": "0.981 0.566 0.441", "N#3": "-0.570 -0.330 1.500", "N#4": "-0.610 1.296 -0.797", "N#5": "0.822 -1.174 -0.800", "Al#6": "0.955 2.270 -0.233", "Al#7": "2.448 -0.310 -0.235", "Al#8": "-2.215 -3.050 -0.275", "Al#9": "-3.738 -0.393 -0.285", "Al#10": "-2.150 -1.239 2.097"}, "largest_force_left_eV/Å": 0.007}, "electrons_in_r²SCAN": {"net_spin_μB": 0, "least_gap_within_one_spin_at_the_k_point_eV": 4.7, "energies_of_other_net_spins_above_it_unrelaxed_eV": {"2 μB": 5.03}}, "top_of_the_host's_phonon_bands_in_r²SCAN": "898 cm⁻¹, from the force constants of a perfect cell of 160 sites. Those lack the long-range field of the longest longitudinal optical waves, which may lie higher, or in a gap. Without that field a gap among the optical bands can also close, and a mode in it then isn't listed.", "local_modes": [{"r²SCAN_wavenumber_cm⁻¹": 2423, "degeneracy": 1, "lies": "170% above the host's phonon bands", "motion": "It mainly stretches B#1–H#2.", "shares_of_its_kinetic_energy": {"H#2": 0.95, "B#1": 0.05}, "moves_for_a_longest_of_1": {"B#1": "-0.05 -0.03 -0.02", "H#2": "0.82 0.47 0.33"}, "changes_of_bonds_with_those_moves": {"B#1–H#2": 1.07, "H#2–Al#6": -0.31, "H#2–Al#7": -0.3}, "direction_of_H#2's_move": "71° from the c axis", "isotopes_in_r²SCAN": [{"change": "D in place of H at H#2", "wavenumber_cm⁻¹": 1762, "shift_cm⁻¹": -661.6, "ratio_of_H's_to_D's": 1.376}, {"change": "¹⁰B in place of ¹¹B at B#1", "wavenumber_cm⁻¹": 2429, "shift_cm⁻¹": 5.8}], "anharmonic_in_r²SCAN": {"fundamental_cm⁻¹": 2358, "change_from_the_harmonic_%": -2.7, "first_overtone_cm⁻¹": 4654, "fundamental_with_D_cm⁻¹": 1727, "ratio_of_H's_to_D's": 1.365, "change_in_B#1–H#2_in_Å_and_energy_in_eV": ["-0.311 1.711", "-0.155 0.316", "0.000 0.000", "0.155 0.193", "0.311 0.629", "0.466 1.182"], "notes": ["Of the terms that are left out, the neighbours' giving way to its mean pull would by itself lower it by roughly 2%."]}, "by_method_cm⁻¹": {"r²SCAN": 2423, "HSE06": 2439, "PBEsol": 2313, "RPBE": 2354}, "methods'_range_as_%_of_their_mean": 5.3}, {"r²SCAN_wavenumber_cm⁻¹": 1678, "degeneracy": 1, "lies": "87% above the host's phonon bands", "motion": "H#2 moves across its bond to B#1: a bend, or wag.", "shares_of_its_kinetic_energy": {"H#2": 0.97}, "moves_for_a_longest_of_1": {"H#2": "0.50 -0.87 0.01"}, "changes_of_bonds_with_those_moves": {"H#2–Al#6": 0.82, "H#2–Al#7": -0.81}, "direction_of_H#2's_move": "89° from the c axis", "isotopes_in_r²SCAN": [{"change": "D in place of H at H#2", "wavenumber_cm⁻¹": 1210, "shift_cm⁻¹": -468.1, "ratio_of_H's_to_D's": 1.387}], "by_method_cm⁻¹": {"r²SCAN": 1678, "HSE06": 1676, "PBEsol": 1622, "RPBE": 1641}, "methods'_range_as_%_of_their_mean": 3.4}, {"r²SCAN_wavenumber_cm⁻¹": 1471, "degeneracy": 1, "lies": "64% above the host's phonon bands", "motion": "H#2 moves across its bond to B#1: a bend, or wag.", "shares_of_its_kinetic_energy": {"H#2": 0.95, "N#3": 0.02}, "moves_for_a_longest_of_1": {"H#2": "-0.30 -0.16 0.94"}, "changes_of_bonds_with_those_moves": {"H#2–Al#6": 0.5, "H#2–Al#7": 0.52}, "direction_of_H#2's_move": "20° from the c axis", "isotopes_in_r²SCAN": [{"change": "D in place of H at H#2", "wavenumber_cm⁻¹": 1070, "shift_cm⁻¹": -401.3, "ratio_of_H's_to_D's": 1.375}, {"change": "¹⁵N in place of ¹⁴N at N#3", "wavenumber_cm⁻¹": 1470, "shift_cm⁻¹": -1.1}], "by_method_cm⁻¹": {"r²SCAN": 1471, "HSE06": 1470, "PBEsol": 1418, "RPBE": 1436}, "methods'_range_as_%_of_their_mean": 3.7}, {"r²SCAN_wavenumber_cm⁻¹": 596, "degeneracy": 1, "lies": "in the gap between the host's phonon bands, from 577 to 623 cm⁻¹", "shares_of_its_kinetic_energy": {"B#1": 0.2, "N#3": 0.15, "Al#10": 0.07, "N#5": 0.04, "Al#6": 0.03, "Al#7": 0.03, "Al#9": 0.03, "N#4": 0.03, "Al#8": 0.02}, "moves_for_a_longest_of_1": {"B#1": "0.56 0.49 -0.67", "H#2": "0.37 0.28 -0.11", "N#3": "0.59 0.40 0.33", "N#4": "0.14 -0.18 -0.23", "N#5": "-0.01 0.32 -0.28", "Al#6": "-0.23 -0.09 0.07", "Al#7": "-0.20 -0.14 0.03", "Al#8": "-0.03 -0.21 0.07", "Al#9": "-0.22 0.06 0.08", "Al#10": "-0.32 -0.21 0.04"}, "changes_of_bonds_with_those_moves": {"H#2–Al#6": -0.41, "H#2–Al#7": -0.31, "B#1–N#3": 0.93, "B#1–N#4": -0.59, "B#1–N#5": -0.36}, "isotopes_in_r²SCAN": [{"change": "¹⁰B in place of ¹¹B at B#1", "wavenumber_cm⁻¹": 602, "shift_cm⁻¹": 6.3}, {"change": "¹⁵N in place of ¹⁴N at N#3", "wavenumber_cm⁻¹": 594, "shift_cm⁻¹": -2.2}]}, {"r²SCAN_wavenumber_cm⁻¹": 592, "degeneracy": 1, "lies": "in the gap between the host's phonon bands, from 577 to 623 cm⁻¹", "motion": "It's mostly a motion of other atoms, with under a tenth of its kinetic energy on H#2 and B#1.", "shares_of_its_kinetic_energy": {"N#5": 0.1, "B#1": 0.09, "N#4": 0.07, "Al#8": 0.06, "Al#9": 0.06, "N#3": 0.04, "Al#6": 0.03}, "moves_for_a_longest_of_1": {"B#1": "-0.61 0.22 0.76", "H#2": "-0.41 0.14 0.45", "N#3": "-0.54 -0.08 -0.19", "N#4": "-0.03 0.74 0.18", "N#5": "0.86 0.11 0.34", "Al#6": "-0.08 -0.32 -0.04", "Al#7": "-0.16 0.13 -0.18", "Al#8": "0.06 -0.52 0.10", "Al#9": "-0.36 0.37 0.01", "Al#10": "0.20 0.18 -0.01"}, "changes_of_bonds_with_those_moves": {"H#2–Al#6": -0.25, "H#2–Al#7": 0.43, "B#1–N#3": -0.83, "B#1–N#4": 0.48, "B#1–N#5": 1.02}, "isotopes_in_r²SCAN": [{"change": "¹⁰B in place of ¹¹B at B#1", "no_value": "It then mixes with other modes, or no longer counts as local."}]}], "light_atoms_in_r²SCAN": [{"atom": "H#2", "neighbours_Å": {"B#1": 1.215, "Al#6": 1.832, "Al#7": 1.837}, "principal_axes": [{"axis": "-0.82 -0.47 -0.33", "force_constant_eV/Å²": 20.7, "own_wavenumber_cm⁻¹": 2364, "quartiles_cm⁻¹": [2420, 2420, 2420]}, {"axis": "-0.50 0.87 -0.01", "force_constant_eV/Å²": 10.1, "own_wavenumber_cm⁻¹": 1653, "quartiles_cm⁻¹": [1680, 1680, 1680]}, {"axis": "-0.29 -0.15 0.95", "force_constant_eV/Å²": 7.72, "own_wavenumber_cm⁻¹": 1444, "quartiles_cm⁻¹": [1470, 1470, 1470]}], "harmonic_zero_point_energy_saved_by_D_meV": 98}, {"atom": "B#1", "neighbours_Å": {"H#2": 1.215, "N#3": 1.639, "N#4": 1.639, "N#5": 1.641}, "principal_axes": [{"axis": "-0.81 -0.47 -0.34", "force_constant_eV/Å²": 29.6, "own_wavenumber_cm⁻¹": 854, "quartiles_cm⁻¹": [560, 660, 890]}, {"axis": "-0.11 -0.45 0.88", "force_constant_eV/Å²": 17.4, "own_wavenumber_cm⁻¹": 656, "quartiles_cm⁻¹": [570, 600, 760]}, {"axis": "-0.57 0.76 0.32", "force_constant_eV/Å²": 17.2, "own_wavenumber_cm⁻¹": 652, "quartiles_cm⁻¹": [560, 590, 750]}]}], "bonds_by_method_Å": {"B#1–H#2": {"r²SCAN": 1.215, "HSE06": 1.218, "PBEsol": 1.238, "RPBE": 1.228}}, "host_crystal": {"primitive_cell_Å": ["3.1071 0.0000 0.0000", "-1.5536 2.6908 0.0000", "0.0000 0.0000 4.9789"], "supercell_matrices": {"72 sites": [[-3, -1, -1], [3, 1, -1], [0, -3, 1]]}}, "run_times": ["r²SCAN relaxation, force constants and local modes, in VASP, in the small cell (73 atoms): 7,121 s on 16 vCPUs (Intel Xeon).", "HSE06 relaxation and displacements, in VASP, in the small cell (73 atoms): 690 s on 16 vCPUs (Intel Xeon).", "PBEsol relaxation and displacements, in VASP, in the small cell (73 atoms): 149 s on 16 vCPUs (AMD EPYC).", "RPBE relaxation and displacements, in VASP, in the small cell (73 atoms): 267 s on 16 vCPUs (AMD EPYC).", "r²SCAN single point at another spin, in VASP, in the small cell (73 atoms): 161 s on 16 vCPUs (Intel Xeon)."]}